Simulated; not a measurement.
{"series": "Clusters of 2 atoms on Ta(110)", "what_changes": "the metal", "about": "These values are gathered from the members' own records, and the series may have further members that aren't given here. A pair of members is compared in the methods that have both. The methods disagree on it if two put it in opposite orders, each by more than any stated margin, and it's otherwise too close to tell if one is within that margin. Signs are counted likewise. A percentage is null where the mean size is within the margin. Agreement between methods doesn't show that they're right.", "quantities": [{"quantity": "binding per atom, against lone adatoms, in eV", "methods_and_checks": ["Slab DFT in our DFT code, on the lowest flat and heaped clusters that a search with learned potentials and DFT found. Each semilocal method relaxed those, and any hybrid's or VASP's values are single points. A positive binding is a gain. One that breaks or much stretches a bond of the slab counts as reacted, and is used only where no other was found, or where most clusters react. A cluster is heaped if an atom sits on top of others, or stands over 1.2 Å above one and clearly further from the slab, so an upright one counts. Any other is called flat, and can be tilted, puckered or even three-dimensional. Either may be a saddle. This method missed our own marks against measurements. In r²SCAN+rVV10, dimers' binding on metals had a median error of 47% (0.09 eV; always guessing the measured median gives 34%), too strong in 6 of 14, with the right sign in 10 of 11 changes over 0.1 eV. Lone atoms' binding, nearly all on metals, had a median error of 26% (0.53 eV; always guessing the measured median gives 15%), too strong in 21 of 26, with the right sign in 48 of 62 changes over 0.1 eV. Whether the flat cluster of six is the lower gave the observed wetting in 50 of 59 pairs, and wrongly said 'wets' in 9 and 'does not wet' in 0, while guessing that metals alone are wetted gets 50. No nitride, silica or passivated face was among these. The search can miss a form's lowest cluster, and the slab, its mesh or a sheet's cell can be too small. A search of twice the effort from another seed, on 25 random pairs whose surface mostly stays intact, ended over 0.1 eV lower for 8 of 129 structures and as much higher for 1 (by at most 1.2 eV, or 11% of that one's binding against free atoms). It found 6 forms that the first hadn't, and missed 3. With a denser mesh (and a metal one layer thicker) or a wider sheet, the binding per atom of 12 clusters of four against free atoms moved by at most 0.09 eV (2%). Heaped less flat moved by at most 0.11 eV (10% of its mean size), but for one case whose new search missed the lowest heap, by 2.0 eV."], "members": [{"member": "Ag", "r²SCAN+rVV10": 0.0, "RPBE": -0.03, "PBEsol": 0.02}, {"member": "Al", "r²SCAN+rVV10": 0.17, "RPBE": 0.16, "PBEsol": 0.18}, {"member": "Au", "r²SCAN+rVV10": -0.04, "RPBE": -0.07, "PBEsol": -0.02}, {"member": "Bi", "r²SCAN+rVV10": 0.03, "RPBE": 0.02, "PBEsol": 0.06}, {"member": "Co", "r²SCAN+rVV10": 0.0, "RPBE": -0.05}, {"member": "Cu", "r²SCAN+rVV10": 0.05, "RPBE": 0.02, "PBEsol": 0.07}, {"member": "Fe", "r²SCAN+rVV10": 0.08, "RPBE": 0.04}, {"member": "In", "r²SCAN+rVV10": 0.09, "RPBE": 0.06, "PBEsol": 0.12}, {"member": "Ir", "r²SCAN+rVV10": -0.18, "PBEsol": -0.14}, {"member": "Mg", "r²SCAN+rVV10": -0.03, "RPBE": -0.01, "PBEsol": -0.01}, {"member": "Mn", "r²SCAN+rVV10": 0.02, "RPBE": 0.03, "PBEsol": 0.1}, {"member": "Mo", "r²SCAN+rVV10": 0.24, "RPBE": 0.22, "PBEsol": 0.28}, {"member": "Nb", "note": "Its own record lists doubts.", "r²SCAN+rVV10": 0.27, "RPBE": 0.35, "PBEsol": 0.4}, {"member": "Ni", "r²SCAN+rVV10": 0.03, "RPBE": 0.01}, {"member": "Pd", "note": "Its own record lists doubts.", "r²SCAN+rVV10": 0.01, "RPBE": -0.03, "PBEsol": 0.02}, {"member": "Pt", "note": "Its own record lists doubts.", "r²SCAN+rVV10": -0.06, "RPBE": -0.09, "PBEsol": -0.04}, {"member": "Re", "r²SCAN+rVV10": -0.07, "RPBE": -0.09, "PBEsol": 0.0}, {"member": "Rh", "r²SCAN+rVV10": -0.09, "RPBE": -0.1, "PBEsol": -0.05}, {"member": "Ru", "r²SCAN+rVV10": -0.13, "RPBE": -0.14, "PBEsol": -0.1}, {"member": "Sb", "r²SCAN+rVV10": -0.02, "RPBE": -0.02, "PBEsol": 0.02}, {"member": "Sn", "note": "Its own record lists doubts.", "r²SCAN+rVV10": 0.16, "RPBE": 0.14, "PBEsol": 0.19}, {"member": "Ti", "r²SCAN+rVV10": 0.11, "RPBE": 0.16, "PBEsol": 0.2}, {"member": "W", "r²SCAN+rVV10": 0.25, "RPBE": 0.22, "PBEsol": 0.28}, {"member": "Zn", "r²SCAN+rVV10": 0.04, "RPBE": -0.01, "PBEsol": 0.05}], "agreement": {"margin": 0.04, "RPBE against r²SCAN+rVV10": {"on_each_member's_sign": {"agree": 11, "disagree": 0, "too_close_to_tell": 12}, "on_each_pair's_order": {"agree": 176, "disagree": 0, "too_close_to_tell": 77}, "mean_difference": -0.0139, "mean_absolute_difference_as_percent_of_the_mean_size": 32.2, "mean_absolute_difference_in_changes_between_members_as_percent_of_their_mean_size": 25.1}, "PBEsol against r²SCAN+rVV10": {"on_each_member's_sign": {"agree": 11, "disagree": 0, "too_close_to_tell": 10}, "on_each_pair's_order": {"agree": 160, "disagree": 0, "too_close_to_tell": 50}, "mean_difference": 0.0386, "mean_absolute_difference_as_percent_of_the_mean_size": 39.3, "mean_absolute_difference_in_changes_between_members_as_percent_of_their_mean_size": 21.1}}}, {"quantity": "energy per atom over the bulk metal, in eV", "methods_and_checks": ["Slab DFT in our DFT code, on the lowest flat and heaped clusters that a search with learned potentials and DFT found. Each semilocal method relaxed those, and any hybrid's or VASP's values are single points. A positive binding is a gain. One that breaks or much stretches a bond of the slab counts as reacted, and is used only where no other was found, or where most clusters react. A cluster is heaped if an atom sits on top of others, or stands over 1.2 Å above one and clearly further from the slab, so an upright one counts. Any other is called flat, and can be tilted, puckered or even three-dimensional. Either may be a saddle. This method missed our own marks against measurements. In r²SCAN+rVV10, dimers' binding on metals had a median error of 47% (0.09 eV; always guessing the measured median gives 34%), too strong in 6 of 14, with the right sign in 10 of 11 changes over 0.1 eV. Lone atoms' binding, nearly all on metals, had a median error of 26% (0.53 eV; always guessing the measured median gives 15%), too strong in 21 of 26, with the right sign in 48 of 62 changes over 0.1 eV. Whether the flat cluster of six is the lower gave the observed wetting in 50 of 59 pairs, and wrongly said 'wets' in 9 and 'does not wet' in 0, while guessing that metals alone are wetted gets 50. No nitride, silica or passivated face was among these. The search can miss a form's lowest cluster, and the slab, its mesh or a sheet's cell can be too small. A search of twice the effort from another seed, on 25 random pairs whose surface mostly stays intact, ended over 0.1 eV lower for 8 of 129 structures and as much higher for 1 (by at most 1.2 eV, or 11% of that one's binding against free atoms). It found 6 forms that the first hadn't, and missed 3. With a denser mesh (and a metal one layer thicker) or a wider sheet, the binding per atom of 12 clusters of four against free atoms moved by at most 0.09 eV (2%). Heaped less flat moved by at most 0.11 eV (10% of its mean size), but for one case whose new search missed the lowest heap, by 2.0 eV."], "members": [{"member": "Ag", "r²SCAN+rVV10": -0.29, "RPBE": -0.54, "PBEsol": -0.28}, {"member": "Al", "r²SCAN+rVV10": -0.4, "RPBE": -0.3, "PBEsol": -0.26}, {"member": "Au", "r²SCAN+rVV10": -0.91, "RPBE": -1.15, "PBEsol": -0.83}, {"member": "Co", "r²SCAN+rVV10": 0.25, "RPBE": 0.03}, {"member": "Cu", "r²SCAN+rVV10": -0.01, "RPBE": -0.24, "PBEsol": 0.02}, {"member": "Fe", "r²SCAN+rVV10": 0.44, "RPBE": 0.25}, {"member": "Ir", "r²SCAN+rVV10": -0.67, "PBEsol": -0.43}, {"member": "Mg", "r²SCAN+rVV10": -0.52, "RPBE": -0.37, "PBEsol": -0.42}, {"member": "Mo", "r²SCAN+rVV10": 0.9, "RPBE": 0.73, "PBEsol": 1.01}, {"member": "Nb", "note": "Its own record lists doubts.", "r²SCAN+rVV10": 0.67, "RPBE": 0.59, "PBEsol": 0.8}, {"member": "Ni", "r²SCAN+rVV10": -0.14, "RPBE": -0.42}, {"member": "Pd", "note": "Its own record lists doubts.", "r²SCAN+rVV10": -1.03, "RPBE": -1.25, "PBEsol": -0.95}, {"member": "Pt", "note": "Its own record lists doubts.", "r²SCAN+rVV10": -1.4, "RPBE": -1.6, "PBEsol": -1.21}, {"member": "Re", "r²SCAN+rVV10": 1.03, "RPBE": 0.82, "PBEsol": 1.18}, {"member": "Rh", "r²SCAN+rVV10": -0.88, "RPBE": -1.07, "PBEsol": -0.68}, {"member": "Ru", "r²SCAN+rVV10": -0.11, "RPBE": -0.29, "PBEsol": 0.14}, {"member": "Ti", "r²SCAN+rVV10": 0.16, "RPBE": 0.22, "PBEsol": 0.29}, {"member": "W", "r²SCAN+rVV10": 1.61, "RPBE": 1.35, "PBEsol": 1.62}, {"member": "Zn", "r²SCAN+rVV10": -0.32, "RPBE": -0.43, "PBEsol": -0.26}], "agreement": {"margin": 0.04, "RPBE against r²SCAN+rVV10": {"on_each_member's_sign": {"agree": 16, "disagree": 0, "too_close_to_tell": 2}, "on_each_pair's_order": {"agree": 140, "disagree": 7, "too_close_to_tell": 6}, "mean_difference": -0.151, "mean_absolute_difference_as_percent_of_the_mean_size": 30.2, "mean_absolute_difference_in_changes_between_members_as_percent_of_their_mean_size": 14.5}, "PBEsol against r²SCAN+rVV10": {"on_each_member's_sign": {"agree": 14, "disagree": 1, "too_close_to_tell": 1}, "on_each_pair's_order": {"agree": 114, "disagree": 1, "too_close_to_tell": 5}, "mean_difference": 0.119, "mean_absolute_difference_as_percent_of_the_mean_size": 17.5, "mean_absolute_difference_in_changes_between_members_as_percent_of_their_mean_size": 9.2}}}, {"quantity": "heaped less flat, for the whole cluster (positive if flat is lower), in eV", "methods_and_checks": ["Slab DFT in our DFT code, on the lowest flat and heaped clusters that a search with learned potentials and DFT found. Each semilocal method relaxed those, and any hybrid's or VASP's values are single points. A positive binding is a gain. One that breaks or much stretches a bond of the slab counts as reacted, and is used only where no other was found, or where most clusters react. A cluster is heaped if an atom sits on top of others, or stands over 1.2 Å above one and clearly further from the slab, so an upright one counts. Any other is called flat, and can be tilted, puckered or even three-dimensional. Either may be a saddle. This method missed our own marks against measurements. In r²SCAN+rVV10, dimers' binding on metals had a median error of 47% (0.09 eV; always guessing the measured median gives 34%), too strong in 6 of 14, with the right sign in 10 of 11 changes over 0.1 eV. Lone atoms' binding, nearly all on metals, had a median error of 26% (0.53 eV; always guessing the measured median gives 15%), too strong in 21 of 26, with the right sign in 48 of 62 changes over 0.1 eV. Whether the flat cluster of six is the lower gave the observed wetting in 50 of 59 pairs, and wrongly said 'wets' in 9 and 'does not wet' in 0, while guessing that metals alone are wetted gets 50. No nitride, silica or passivated face was among these. The search can miss a form's lowest cluster, and the slab, its mesh or a sheet's cell can be too small. A search of twice the effort from another seed, on 25 random pairs whose surface mostly stays intact, ended over 0.1 eV lower for 8 of 129 structures and as much higher for 1 (by at most 1.2 eV, or 11% of that one's binding against free atoms). It found 6 forms that the first hadn't, and missed 3. With a denser mesh (and a metal one layer thicker) or a wider sheet, the binding per atom of 12 clusters of four against free atoms moved by at most 0.09 eV (2%). Heaped less flat moved by at most 0.11 eV (10% of its mean size), but for one case whose new search missed the lowest heap, by 2.0 eV."], "members": [{"member": "Ir", "r²SCAN+rVV10": 5.19, "PBEsol": 5.36}, {"member": "Zn", "r²SCAN+rVV10": 1.38, "RPBE": 0.83, "PBEsol": 1.29}], "agreement": {"margin": 0.05, "all methods": {"on_each_member's_sign": {"agree": 2, "disagree": 0}, "on_each_pair's_order": {"agree": 1, "disagree": 0}}, "PBEsol against r²SCAN+rVV10": {"on_each_member's_sign": {"agree": 2, "disagree": 0}, "on_each_pair's_order": {"agree": 1, "disagree": 0}, "mean_difference": 0.04, "mean_absolute_difference_as_percent_of_the_mean_size": 4.0, "mean_absolute_difference_in_changes_between_members_as_percent_of_their_mean_size": 6.8}}}]}